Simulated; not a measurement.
{"material": "P4/nmm LaCuOS(101) on P-3m1 SrMg₂Sb₂(0001)", "family": "junctions of semiconductors and insulators", "design": {"substrate": "SrMg2Sb2", "film": "LaCuOS", "fit": 1}, "method": "One abrupt interface between two stoichiometric slabs in vacuum, at 0 K, with the film strained to the substrate. Indices are on the axes of each space group's standard setting. Each crystal was relaxed beforehand in r²SCAN+rVV10 in VASP. The learned potential PET-MAD ranked its faces and endings, and with D3 chose the arrangement, and but for magnetic metals and some other magnets set the film's thinning and inner displacements and each slab's far face, which DFT holds as they are. r²SCAN+rVV10 in our DFT code (PAW, 480 eV, dipole correction) relaxed up to 6 Å on each side of the interface, and the same atoms of each slab alone, for up to three pairs of endings. The values are those of the pair with the highest work of separation less the cost of its two cuts, which is the potential's less what the bare slabs gain in DFT. Band edges are those of the unstrained bulk crystals in HSE06, plus any spin–orbit shift from r²SCAN in VASP, lined up by the atoms' potentials in each slab's middle, and followed to the interface along any field there.", "check_against_measurements": {"summary": "The valence offsets were compared with published measurements on 103 pairs, whatever face was measured, and the conduction offsets on 40, many of them derived from measured gaps. They were 0.91 and 0.93 eV off (root mean square). Half of the valence offsets were within 0.38 eV, but 19 missed by over 1 eV, and the worst by 3.9 eV. Sorted afterwards, those with a face that is said to be made neutral by a partly filled plane, or with a warning of a field, did no better than predicting no change, and those with a gap of over 6 eV were about 1.2 eV off. The work and the dipole are unchecked. About a fifth of the library was added after this comparison: most of its magnets, ordered alloys and semimetals, every crystal of over 24 atoms, and those with Pr, Nd or a noble gas.", "properties": {"valence offset": {"bar": "missed, with a mean error in a change of 0.92 eV, against a bar of 0.35 and 1.76 for predicting no change", "least_change_taken_as_resolved": "0.95 eV"}, "conduction offset": {"bar": "missed, with a mean error in a change of 0.70 eV, against a bar of 0.35 and 1.42 for predicting no change", "least_change_taken_as_resolved": "0.95 eV"}}}, "warnings": ["Nothing tests how far the two crystals would react in time, or whether this interface could be grown. Other faces, endings or oxygen contents can give very different values."], "substrate": {"formula": "SrMg2Sb2", "space_group": "P-3m1", "lattice_lengths_A": [4.714, 4.714, 7.824], "face": "(0001)", "cells_in_the_ending": 1, "outer_planes_before_relaxing": "Mg, Sb at 0.9 Å, Sr at 2.9 Å", "on_the_relaxed_bare_face": "each element's outermost atom lies at a depth of 0.0 Å for Mg, 0.6 Å for Sb and 2.7 Å for Sr", "hse06_gap_eV": 1.29, "r2scan_rvv10_gap_without_spin_orbit_coupling_eV": 1.3, "spin_orbit_coupling_included": true, "bare_ionisation_energy_eV": 4.08, "bare_electron_affinity_eV": 2.79}, "film": {"formula": "LaCuOS", "space_group": "P4/nmm", "lattice_lengths_A": [3.965, 3.965, 8.464], "face": "(101)", "cells_in_the_ending": 1, "outer_planes_before_relaxing": "S, CuO at 0.6 Å, La at 1.1 Å, La at 1.8 Å", "on_the_relaxed_bare_face": "each element's outermost atom lies at a depth of 0.0 Å for S, 0.3 Å for O, 0.7 Å for La and 0.8 Å for Cu", "note": "The lattice lengths are the unstrained crystal's, and the bare levels the strained film's.", "hse06_gap_eV": 2.86, "r2scan_rvv10_gap_without_spin_orbit_coupling_eV": 1.91, "spin_orbit_coupling_included": true, "bare_ionisation_energy_eV": 5.11, "bare_electron_affinity_eV": 2.26}, "fit": "2 cells of LaCuOS(101) on 4 of SrMg₂Sb₂(0001), with [010] along [1-100], in 77.0 Å² and 156 atoms; the film is strained by +3.0% and +0.9% in the plane and −1.1% along its normal", "values": {"valence_offset_eV": -1.22, "conduction_offset_eV": 0.35, "work_of_separation_J_per_m2": 0.94, "shortest_distance_across_A": 2.0, "interface_dipole_eV": -0.18, "alignment": "straddling (type I), with the lower conduction edge in SrMg₂Sb₂ and the higher valence edge in SrMg₂Sb₂"}, "standard_errors": {}, "definitions": {"valence_offset_eV": "The film's valence edge less the substrate's.", "conduction_offset_eV": "The film's conduction edge less the substrate's.", "work_of_separation_J_per_m2": "The energy to part the interface into two relaxed slabs, with the film still strained.", "shortest_distance_across_A": "The shortest distance between an atom of the substrate and one of the film.", "interface_dipole_eV": "How far joining raises the film's levels against the substrate's, from where a common vacuum level puts them."}, "search": ["the learned potential PET-MAD, with D3's dispersion, relaxed 32 placings of 2 pairs of endings, and has a work of separation of 1.00 J/m² for this one", "SrMg₂Sb₂ ends, before relaxing and in one cell of its face, in Mg, Sb at 0.9 Å, Sr at 2.9 Å", "LaCuOS ends, before relaxing and in one cell of its face, in S, CuO at 0.6 Å, La at 1.1 Å, La at 1.8 Å"], "other_endings": ["in the same DFT with LaCuOS ending in La, CuO at 0.5 Å, S at 1.1 Å, S at 1.8 Å, which ranks 0.06 J/m² behind: valence offset −1.11 eV, conduction offset +0.45 eV, dipole −1.77 eV and work of separation 0.92 J/m², with a bare ionisation energy of 3.42 eV for LaCuOS and O–Mg nearest across (its joined cell's furthest atom, of Cu, moved 1.19 Å)"], "bonding": "shortest distance across 2.00 Å (O–Mg, the film's atom first); contacts within 1.17 times their covalent radii and 0.7 Å of both atoms' shortest: O–Mg 2.6 per nm² at 2.00–2.02 Å, S–Mg 2.6 per nm² at 2.41–2.51 Å, Cu–Sb 1.3 per nm² at 2.65 Å, La–Sb 1.3 per nm² at 3.53 Å", "structure": {"cell_A": [[0.0, 8.164, 0.0], [-9.427, 0.0, 0.0], [0.0, 0.0, 57.6]], "symbols": "Mg Sb Sr Sb Mg Mg Sb Sr Sb Mg Mg Sb Sr Sb Mg Mg Sb Sr Sb Mg Mg Sb Sr Sb Mg Mg Sb Sr Sb Mg Mg Sb Sr Sb Mg Mg Sb Sr Sb Mg Mg Sb Sr Sb Mg Mg Sb Sr Sb Mg Mg Sb Sr Sb Mg Mg Sb Sr Sb Mg S Cu O La La Cu O S S Cu O La La Cu O S S Cu O La La Cu O S S Cu O La La Cu O S S Cu O La La Cu O S S Cu O La La Cu O S S Cu O La La Cu O S S Cu O La La Cu O S S Cu O La La Cu O S S Cu O La La Cu O S S Cu O La La Cu O S S Cu O La La Cu O S", "substrate_atoms": 60, "positions_from_the_learned_potential_A": [[-2.36, 1.36, 7.22], [-4.72, 2.72, 7.77], [-4.71, 0.0, 9.88], [-2.36, 1.36, 11.87], [-4.71, 2.72, 12.77], [-2.36, 1.36, 14.77], [-4.71, 2.72, 15.67], [-4.71, 0.0, 17.68], [-2.36, 1.36, 19.7], [-4.71, 2.72, 20.59], [-2.36, 1.36, 22.6], [-4.71, 2.72, 23.49], [-4.67, 8.14, 25.39], [-1.95, 1.44, 28.03], [-4.48, 2.81, 28.05], [-4.72, 5.45, 7.22], [-7.07, 6.81, 7.77], [-7.07, 4.08, 9.88], [-4.71, 5.44, 11.87], [-7.07, 6.8, 12.77], [-4.71, 5.44, 14.77], [-7.07, 6.8, 15.67], [-7.07, 4.08, 17.68], [-4.71, 5.44, 19.7], [-7.07, 6.8, 20.59], [-4.71, 5.44, 22.6], [-7.07, 6.8, 23.49], [-7.15, 4.1, 25.44], [-4.9, 5.46, 27.2], [-7.25, 6.95, 28.3], [-7.07, 1.36, 7.22], [-0.0, 2.72, 7.77], [-9.42, 0.0, 9.88], [-7.07, 1.36, 11.87], [-0.0, 2.72, 12.77], [-7.07, 1.36, 14.77], [-0.0, 2.72, 15.67], [0.0, 0.0, 17.68], [-7.07, 1.36, 19.7], [-0.0, 2.72, 20.59], [-7.07, 1.36, 22.6], [-0.0, 2.72, 23.49], [-9.42, 0.0, 25.62], [-6.82, 1.35, 27.34], [-8.81, 2.86, 28.49], [-0.0, 5.45, 7.22], [-2.36, 6.81, 7.77], [-2.35, 4.08, 9.88], [-9.43, 5.44, 11.87], [-2.36, 6.8, 12.77], [-9.43, 5.44, 14.77], [-2.36, 6.8, 15.67], [-2.36, 4.08, 17.68], [-9.43, 5.44, 19.7], [-2.36, 6.8, 20.59], [-9.43, 5.44, 22.6], [-2.36, 6.8, 23.49], [-2.3, 4.12, 25.59], [-0.16, 5.48, 27.84], [-2.71, 6.82, 28.35], [-1.69, 5.06, 50.38], [-2.4, 7.1, 49.63], [-7.6, 5.05, 50.0], [-8.67, 7.09, 49.56], [-5.65, 5.05, 48.75], [-1.92, 5.06, 48.06], [-6.7, 7.09, 48.29], [-3.35, 7.1, 47.53], [-9.32, 5.06, 46.97], [-1.22, 7.1, 46.46], [-5.97, 5.05, 46.46], [-7.06, 7.09, 45.9], [-3.94, 5.06, 45.22], [-0.36, 5.06, 44.66], [-5.06, 7.09, 44.68], [-1.59, 7.1, 44.11], [-7.73, 5.05, 43.46], [-8.95, 7.1, 42.91], [-4.25, 5.05, 42.89], [-5.36, 7.09, 42.36], [-2.25, 5.06, 41.67], [-8.1, 5.06, 41.11], [-3.36, 7.09, 41.13], [-9.32, 7.1, 40.56], [-6.03, 5.05, 39.91], [-7.26, 7.1, 39.36], [-2.55, 5.05, 39.34], [-3.66, 7.09, 38.81], [-0.55, 5.06, 38.12], [-6.4, 5.06, 37.56], [-1.67, 7.09, 37.58], [-7.62, 7.1, 37.01], [-4.34, 5.05, 36.36], [-5.56, 7.1, 35.81], [-0.86, 5.05, 35.79], [-1.97, 7.09, 35.26], [-8.31, 5.06, 34.53], [-4.61, 5.21, 33.98], [-9.43, 7.09, 33.93], [-6.04, 7.08, 33.49], [-2.5, 4.95, 33.01], [-4.07, 7.57, 32.5], [-8.66, 5.07, 32.11], [-0.25, 7.11, 31.59], [-6.74, 4.97, 30.85], [-3.61, 5.15, 31.11], [-7.57, 7.11, 30.29], [-4.24, 7.14, 30.29], [-1.69, 0.97, 50.38], [-2.4, 3.01, 49.63], [-7.6, 0.97, 50.0], [-8.67, 3.01, 49.56], [-5.65, 0.97, 48.75], [-1.92, 0.98, 48.06], [-6.7, 3.01, 48.29], [-3.35, 3.02, 47.53], [-9.32, 0.98, 46.97], [-1.22, 3.02, 46.46], [-5.97, 0.97, 46.46], [-7.06, 3.01, 45.9], [-3.94, 0.98, 45.22], [-0.36, 0.98, 44.66], [-5.06, 3.01, 44.68], [-1.59, 3.01, 44.11], [-7.73, 0.97, 43.46], [-8.95, 3.02, 42.91], [-4.25, 0.97, 42.89], [-5.36, 3.0, 42.36], [-2.25, 0.98, 41.67], [-8.1, 0.98, 41.11], [-3.36, 3.01, 41.13], [-9.32, 3.01, 40.56], [-6.03, 0.97, 39.91], [-7.26, 3.02, 39.36], [-2.55, 0.97, 39.34], [-3.66, 3.0, 38.81], [-0.55, 0.98, 38.12], [-6.4, 0.98, 37.56], [-1.67, 3.01, 37.58], [-7.62, 3.01, 37.01], [-4.34, 0.97, 36.36], [-5.56, 3.02, 35.81], [-0.86, 0.97, 35.79], [-1.97, 3.0, 35.26], [-8.32, 0.95, 34.53], [-4.95, 1.07, 34.15], [-9.39, 3.0, 33.98], [-6.09, 3.04, 33.5], [-2.53, 1.03, 32.83], [-3.91, 2.95, 32.69], [-8.63, 0.95, 32.1], [-0.42, 2.99, 31.72], [-6.64, 1.04, 30.86], [-3.0, 1.13, 30.42], [-7.97, 2.99, 30.3], [-4.47, 3.1, 30.44]], "relaxed_positions_A": [[-2.36, 1.36, 7.22], [-4.72, 2.72, 7.77], [-4.71, 0.0, 9.88], [-2.36, 1.36, 11.87], [-4.71, 2.72, 12.77], [-2.36, 1.36, 14.77], [-4.71, 2.72, 15.67], [-4.71, 0.0, 17.68], [-2.36, 1.36, 19.7], [-4.71, 2.72, 20.59], [-2.36, 1.36, 22.6], [-4.71, 2.72, 23.49], [-4.69, 8.12, 25.4], [-1.94, 1.42, 28.04], [-4.46, 2.8, 28.08], [-4.72, 5.45, 7.22], [-7.07, 6.81, 7.77], [-7.07, 4.08, 9.88], [-4.71, 5.44, 11.87], [-7.07, 6.8, 12.77], [-4.71, 5.44, 14.77], [-7.07, 6.8, 15.67], [-7.07, 4.08, 17.68], [-4.71, 5.44, 19.7], [-7.07, 6.8, 20.59], [-4.71, 5.44, 22.6], [-7.07, 6.8, 23.49], [-7.13, 4.09, 25.44], [-4.92, 5.46, 27.28], [-7.28, 6.97, 28.3], [-7.07, 1.36, 7.22], [-0.0, 2.72, 7.77], [-9.42, 0.0, 9.88], [-7.07, 1.36, 11.87], [0.0, 2.72, 12.77], [-7.07, 1.36, 14.77], [0.0, 2.72, 15.67], [0.0, 0.0, 17.68], [-7.07, 1.36, 19.7], [0.0, 2.72, 20.59], [-7.07, 1.36, 22.6], [0.0, 2.72, 23.49], [-9.42, 0.01, 25.6], [-6.82, 1.36, 27.37], [-8.83, 2.87, 28.49], [-0.0, 5.45, 7.22], [-2.36, 6.81, 7.77], [-2.35, 4.08, 9.88], [-9.43, 5.44, 11.87], [-2.36, 6.8, 12.77], [-9.43, 5.44, 14.77], [-2.36, 6.8, 15.67], [-2.36, 4.08, 17.68], [-9.43, 5.44, 19.7], [-2.36, 6.8, 20.59], [-9.43, 5.44, 22.6], [-2.36, 6.8, 23.49], [-2.33, 4.12, 25.56], [-0.19, 5.49, 27.83], [-2.7, 6.82, 28.38], [-1.68, 5.06, 50.44], [-2.39, 7.1, 49.69], [-7.6, 5.06, 50.06], [-8.66, 7.1, 49.62], [-5.64, 5.06, 48.8], [-1.91, 5.06, 48.12], [-6.7, 7.1, 48.35], [-3.34, 7.11, 47.59], [-9.31, 5.06, 47.03], [-1.21, 7.1, 46.52], [-5.96, 5.06, 46.52], [-7.05, 7.1, 45.96], [-3.94, 5.06, 45.27], [-0.36, 5.06, 44.72], [-5.05, 7.1, 44.74], [-1.58, 7.1, 44.17], [-7.72, 5.06, 43.52], [-8.95, 7.1, 42.96], [-4.24, 5.06, 42.95], [-5.35, 7.09, 42.42], [-2.24, 5.06, 41.72], [-8.09, 5.06, 41.17], [-3.36, 7.1, 41.19], [-9.31, 7.1, 40.62], [-6.03, 5.06, 39.97], [-7.25, 7.1, 39.41], [-2.55, 5.06, 39.4], [-3.66, 7.09, 38.87], [-0.55, 5.06, 38.17], [-6.39, 5.06, 37.62], [-1.66, 7.1, 37.64], [-7.62, 7.1, 37.07], [-4.33, 5.06, 36.42], [-5.55, 7.1, 35.86], [-0.85, 5.06, 35.85], [-1.96, 7.09, 35.32], [-8.3, 5.07, 34.56], [-4.63, 5.2, 34.0], [-9.41, 7.1, 33.98], [-6.03, 7.08, 33.55], [-2.49, 4.98, 33.04], [-4.05, 7.55, 32.53], [-8.65, 5.08, 32.14], [-0.25, 7.12, 31.63], [-6.74, 4.99, 30.84], [-3.61, 5.18, 31.14], [-7.59, 7.12, 30.3], [-4.26, 7.16, 30.32], [-1.68, 0.98, 50.44], [-2.39, 3.02, 49.69], [-7.6, 0.98, 50.06], [-8.66, 3.02, 49.62], [-5.64, 0.98, 48.8], [-1.91, 0.98, 48.12], [-6.7, 3.02, 48.35], [-3.34, 3.02, 47.59], [-9.31, 0.98, 47.03], [-1.21, 3.02, 46.52], [-5.96, 0.98, 46.52], [-7.05, 3.02, 45.96], [-3.94, 0.98, 45.27], [-0.36, 0.98, 44.72], [-5.05, 3.02, 44.74], [-1.58, 3.02, 44.17], [-7.72, 0.98, 43.52], [-8.95, 3.02, 42.96], [-4.24, 0.97, 42.95], [-5.35, 3.01, 42.42], [-2.24, 0.98, 41.72], [-8.09, 0.98, 41.17], [-3.36, 3.02, 41.19], [-9.31, 3.02, 40.62], [-6.03, 0.98, 39.97], [-7.25, 3.02, 39.41], [-2.55, 0.97, 39.4], [-3.66, 3.01, 38.87], [-0.55, 0.98, 38.17], [-6.39, 0.98, 37.62], [-1.66, 3.02, 37.64], [-7.62, 3.02, 37.07], [-4.33, 0.98, 36.42], [-5.55, 3.02, 35.86], [-0.85, 0.97, 35.85], [-1.96, 3.01, 35.32], [-8.3, 0.96, 34.56], [-4.89, 1.07, 34.18], [-9.38, 3.01, 34.02], [-6.07, 3.03, 33.55], [-2.52, 1.02, 32.88], [-3.91, 2.94, 32.71], [-8.62, 0.96, 32.13], [-0.4, 3.01, 31.76], [-6.63, 1.05, 30.88], [-3.03, 1.09, 30.43], [-7.98, 3.0, 30.3], [-4.44, 3.12, 30.47]], "largest_force_eV_per_A": 0.052}, "notes_on_the_results": {"warnings": ["In the slab of LaCuOS, the elements' potentials have shifted from the bulk's by amounts that differ by 0.29 eV, and their mean places its edges."]}, "run_times": ["structure search with the learned potential PET-MAD and D3 (156 atoms): 221 s on 16 vCPUs (Intel Xeon).", "r²SCAN+rVV10 potentials and edges of a bulk crystal in our DFT code, 2 runs (5 to 8 atoms): 4 to 6 s each on 16 vCPUs (AMD EPYC).", "HSE06 band edges of a bulk crystal in our DFT code, 2 runs (5 to 8 atoms): 9 to 12 s each on 16 vCPUs (AMD EPYC).", "r²SCAN+rVV10 relaxation of a slab in our DFT code, 5 runs (60 to 156 atoms): 39 to 506 s each on 16 vCPUs (Intel Xeon).", "r²SCAN+rVV10 single point of a slab in our DFT code, 5 runs (60 to 156 atoms): 88 to 451 s each on 16 vCPUs (Intel Xeon)."]}